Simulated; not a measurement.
{"material": "P4₂/mnm GeO₂(100) on I2₁3 Hg₃S₂Cl₂(100)", "family": "junctions of semiconductors and insulators", "design": {"substrate": "Hg3S2Cl2", "film": "GeO2", "fit": 1}, "method": "One abrupt interface between two stoichiometric slabs in vacuum, at 0 K, with the film strained to the substrate. Indices are on the axes of each space group's standard setting. Each crystal was relaxed beforehand in r²SCAN+rVV10 in VASP. The learned potential PET-MAD ranked its faces and endings, and with D3 chose the arrangement, and but for magnetic metals and some other magnets set the film's thinning and inner displacements and each slab's far face, which DFT holds as they are. r²SCAN+rVV10 in our DFT code (PAW, 480 eV, dipole correction) relaxed up to 6 Å on each side of the interface, and the same atoms of each slab alone, for up to three pairs of endings. The values are those of the pair with the highest work of separation less the cost of its two cuts, which is the potential's less what the bare slabs gain in DFT. Band edges are those of the unstrained bulk crystals in HSE06, plus any spin–orbit shift from r²SCAN in VASP, lined up by the atoms' potentials in each slab's middle, and followed to the interface along any field there.", "check_against_measurements": {"summary": "The valence offsets were compared with published measurements on 103 pairs, whatever face was measured, and the conduction offsets on 40, many of them derived from measured gaps. They were 0.91 and 0.93 eV off (root mean square). Half of the valence offsets were within 0.38 eV, but 19 missed by over 1 eV, and the worst by 3.9 eV. Sorted afterwards, those with a face that is said to be made neutral by a partly filled plane, or with a warning of a field, did no better than predicting no change, and those with a gap of over 6 eV were about 1.2 eV off. The work and the dipole are unchecked. About a fifth of the library was added after this comparison: most of its magnets, ordered alloys and semimetals, every crystal of over 24 atoms, and those with Pr, Nd or a noble gas.", "properties": {"valence offset": {"bar": "missed, with a mean error in a change of 0.92 eV, against a bar of 0.35 and 1.76 for predicting no change", "least_change_taken_as_resolved": "0.95 eV"}, "conduction offset": {"bar": "missed, with a mean error in a change of 0.70 eV, against a bar of 0.35 and 1.42 for predicting no change", "least_change_taken_as_resolved": "0.95 eV"}}}, "warnings": ["Nothing tests how far the two crystals would react in time, or whether this interface could be grown. Other faces, endings or oxygen contents can give very different values."], "caution": "Some of these results are doubtful; see the notes after them.", "substrate": {"formula": "Hg3S2Cl2", "space_group": "I2_13", "lattice_lengths_A": [8.973, 8.973, 8.973], "face": "(100)", "cells_in_the_ending": 1, "outer_planes_before_relaxing": "Hg, Hg₂S₂ at 0.4 Å, S₂ at 0.6 Å, Hg at 1.0 Å", "on_the_relaxed_bare_face": "each element's outermost atom lies at a depth of 0.0 Å for S, 0.0 Å for Hg and 2.2 Å for Cl", "hse06_gap_eV": 3.08, "r2scan_rvv10_gap_without_spin_orbit_coupling_eV": 2.38, "spin_orbit_coupling_included": true, "bare_ionisation_energy_eV": 6.92, "bare_electron_affinity_eV": 3.84}, "film": {"formula": "GeO2", "space_group": "P4_2/mnm", "lattice_lengths_A": [4.4, 4.4, 2.875], "face": "(100)", "cells_in_the_ending": 1, "outer_planes_before_relaxing": "O, Ge at 0.9 Å, O at 1.7 Å, O at 2.2 Å", "on_the_relaxed_bare_face": "each element's outermost atom lies at a depth of 0.0 Å for O and 0.9 Å for Ge", "note": "The lattice lengths are the unstrained crystal's, and the bare levels the strained film's.", "hse06_gap_eV": 3.75, "r2scan_rvv10_gap_without_spin_orbit_coupling_eV": 2.51, "spin_orbit_coupling_included": true, "bare_ionisation_energy_eV": 9.07, "bare_electron_affinity_eV": 5.32}, "fit": "6 cells of GeO₂(100) on 1 of Hg₃S₂Cl₂(100), with [001] along [001], in 80.5 Å² and 214 atoms; the film is strained by +4.0% and +2.0% in the plane and −2.9% along its normal", "values": {"valence_offset_eV": -1.44, "conduction_offset_eV": -0.76, "work_of_separation_J_per_m2": 0.44, "shortest_distance_across_A": 2.43, "interface_dipole_eV": 0.71, "alignment": "staggered (type II), with the lower conduction edge in GeO₂ and the higher valence edge in Hg₃S₂Cl₂"}, "standard_errors": {"valence_offset_eV": 0.18, "conduction_offset_eV": 0.18, "interface_dipole_eV": 0.21, "shortest_distance_across_A": 0.15}, "definitions": {"valence_offset_eV": "The film's valence edge less the substrate's.", "conduction_offset_eV": "The film's conduction edge less the substrate's.", "work_of_separation_J_per_m2": "The energy to part the interface into two relaxed slabs, with the film still strained.", "shortest_distance_across_A": "The shortest distance between an atom of the substrate and one of the film.", "interface_dipole_eV": "How far joining raises the film's levels against the substrate's, from where a common vacuum level puts them.", "standard_errors": "Rough allowances for tied endings, a field in a slab, charge in r²SCAN's bands or a semimetal's gap on the k-mesh. They aren't statistical, and leave out the method's own error."}, "search": ["the learned potential PET-MAD, with D3's dispersion, relaxed 32 placings of 2 pairs of endings, and has a work of separation of 0.37 J/m² for this one", "Hg₃S₂Cl₂ ends, before relaxing and in one cell of its face, in Hg, Hg₂S₂ at 0.4 Å, S₂ at 0.6 Å, Hg at 1.0 Å", "GeO₂ ends, before relaxing and in one cell of its face, in O, Ge at 0.9 Å, O at 1.7 Å, O at 2.2 Å"], "other_endings": ["in the same DFT with Hg₃S₂Cl₂ ending in Hg₂Cl₄, Hg at 1.9 Å, Hg₂S₂ at 2.3 Å, S₂ at 2.5 Å, which ranks 0.01 J/m² behind: valence offset −1.08 eV, conduction offset −0.40 eV, dipole +0.29 eV and work of separation 0.43 J/m², with a bare ionisation energy of 7.71 eV for Hg₃S₂Cl₂ and O–Hg nearest across (its joined cell's furthest atom, of Cl, moved 0.74 Å; less sure, for a rearranged bare slab)", "another pair of endings ties with the first, in this ranking or in the potential's alone, so its values could have come first"], "bonding": "shortest distance across 2.43 Å (Ge–S, the film's atom first); contacts within 1.17 times their covalent radii and 0.7 Å of both atoms' shortest: Ge–S 1.2 per nm² at 2.43 Å", "structure": {"cell_A": [[8.973, 0.0, 0.0], [0.0, 8.973, 0.0], [0.0, 0.0, 53.76]], "symbols": "Cl Cl Hg Hg Cl Cl Hg S S Hg Hg S S Hg Cl Cl Hg Hg Cl Cl Hg S S Hg Hg S S Hg Cl Cl Hg Hg Cl Cl Hg S S Hg Hg S S Hg Cl Cl Hg Hg Cl Cl Hg S S Hg Hg S S Hg Cl Cl Hg Hg Cl Cl Hg S S Hg Hg S S Hg O Ge O O Ge O O Ge O O Ge O O Ge O O Ge O O Ge O O Ge O O Ge O O Ge O O Ge O O Ge O O Ge O O Ge O O Ge O O Ge O O Ge O O Ge O O Ge O O Ge O O Ge O O Ge O O Ge O O Ge O O Ge O O Ge O O Ge O O Ge O O Ge O O Ge O O Ge O O Ge O O Ge O O Ge O O Ge O O Ge O O Ge O O Ge O O Ge O O Ge O O Ge O O Ge O O Ge O O Ge O O Ge O O Ge O O Ge O O Ge O", "substrate_atoms": 70, "positions_from_the_learned_potential_A": [[2.18, 2.17, 6.95], [2.66, 6.21, 7.16], [0.35, 6.1, 7.75], [3.85, 3.18, 8.26], [7.03, 6.64, 7.32], [6.43, 2.48, 7.63], [6.71, 0.14, 9.03], [4.3, 0.09, 9.43], [0.14, 8.86, 9.39], [4.12, 6.69, 9.7], [0.5, 2.28, 9.45], [4.5, 4.39, 10.22], [0.29, 4.6, 9.91], [6.9, 4.44, 10.09], [6.64, 6.92, 11.74], [6.87, 2.02, 11.71], [4.47, 0.48, 11.84], [8.97, 8.52, 11.82], [2.14, 2.14, 11.94], [2.35, 6.84, 11.94], [2.24, 4.49, 13.59], [8.81, 4.65, 13.91], [4.65, 4.33, 13.91], [8.49, 2.24, 14.07], [4.97, 6.73, 14.07], [8.81, 8.81, 14.23], [4.65, 0.16, 14.23], [2.24, 0.0, 14.56], [2.14, 2.35, 16.21], [2.35, 6.62, 16.21], [0.0, 4.97, 16.32], [4.49, 4.0, 16.32], [6.62, 6.62, 16.42], [6.84, 2.35, 16.42], [6.73, 0.0, 18.08], [4.33, 0.16, 18.4], [0.16, 8.81, 18.4], [4.0, 6.73, 18.56], [0.48, 2.24, 18.56], [4.33, 4.33, 18.72], [0.16, 4.65, 18.72], [6.73, 4.49, 19.04], [6.62, 6.84, 20.7], [6.84, 2.14, 20.7], [4.49, 0.48, 20.8], [0.0, 8.49, 20.8], [2.14, 2.14, 20.91], [2.35, 6.84, 20.91], [2.24, 4.49, 22.56], [8.81, 4.65, 22.89], [4.65, 4.33, 22.89], [8.49, 2.24, 23.05], [4.97, 6.73, 23.05], [8.83, 8.81, 23.2], [4.65, 0.15, 23.19], [2.25, 0.02, 23.53], [2.21, 2.36, 25.09], [2.45, 6.68, 25.33], [8.88, 4.97, 25.27], [4.58, 3.9, 25.28], [6.52, 6.6, 25.47], [6.8, 2.28, 25.34], [6.97, 8.68, 27.87], [4.75, 8.66, 28.73], [0.23, 8.76, 27.2], [3.94, 6.76, 27.45], [0.3, 2.12, 27.3], [4.34, 4.28, 27.66], [0.11, 4.54, 27.63], [6.7, 4.52, 27.91], [7.84, 8.86, 46.81], [6.35, 0.37, 45.85], [7.85, 1.45, 45.06], [6.36, 8.08, 44.54], [7.85, 7.19, 43.7], [6.36, 1.87, 42.85], [7.85, 8.6, 42.43], [6.36, 0.47, 41.57], [7.86, 1.3, 40.71], [6.36, 8.03, 40.3], [7.85, 7.19, 39.44], [6.35, 1.87, 38.57], [7.85, 8.6, 38.17], [6.36, 0.47, 37.3], [7.86, 1.3, 36.44], [6.36, 8.03, 36.03], [7.85, 7.19, 35.16], [6.35, 1.86, 34.28], [7.85, 8.59, 33.87], [6.36, 0.45, 33.01], [7.84, 1.35, 32.18], [6.41, 8.16, 31.61], [7.88, 7.07, 30.93], [6.37, 2.23, 29.87], [7.84, 4.37, 46.81], [6.35, 4.86, 45.85], [7.85, 5.94, 45.06], [6.36, 3.59, 44.54], [7.85, 2.71, 43.7], [6.36, 6.36, 42.85], [7.85, 4.11, 42.43], [6.36, 4.95, 41.57], [7.86, 5.79, 40.71], [6.36, 3.55, 40.3], [7.85, 2.71, 39.44], [6.35, 6.36, 38.57], [7.85, 4.11, 38.17], [6.36, 4.95, 37.3], [7.86, 5.79, 36.44], [6.36, 3.55, 36.03], [7.85, 2.71, 35.16], [6.36, 6.37, 34.3], [7.85, 4.1, 33.89], [6.34, 4.99, 33.03], [7.87, 5.82, 32.24], [6.36, 3.69, 31.7], [7.84, 2.66, 30.95], [6.47, 6.42, 29.94], [4.85, 8.86, 46.81], [3.36, 0.37, 45.85], [4.86, 1.45, 45.06], [3.36, 8.08, 44.54], [4.86, 7.19, 43.7], [3.37, 1.87, 42.85], [4.86, 8.6, 42.43], [3.36, 0.47, 41.57], [4.87, 1.3, 40.71], [3.37, 8.03, 40.3], [4.86, 7.19, 39.44], [3.36, 1.87, 38.57], [4.86, 8.6, 38.17], [3.36, 0.47, 37.3], [4.87, 1.3, 36.44], [3.37, 8.03, 36.03], [4.86, 7.19, 35.16], [3.38, 1.86, 34.28], [4.86, 8.58, 33.84], [3.36, 0.45, 33.01], [4.87, 1.32, 32.13], [3.32, 8.17, 31.63], [4.87, 7.17, 30.7], [3.32, 2.17, 29.92], [4.85, 4.37, 46.81], [3.36, 4.86, 45.85], [4.86, 5.94, 45.06], [3.36, 3.59, 44.54], [4.86, 2.71, 43.7], [3.37, 6.36, 42.85], [4.86, 4.11, 42.43], [3.36, 4.95, 41.57], [4.87, 5.79, 40.71], [3.37, 3.55, 40.3], [4.86, 2.71, 39.44], [3.36, 6.36, 38.57], [4.86, 4.11, 38.17], [3.36, 4.95, 37.3], [4.87, 5.79, 36.44], [3.37, 3.55, 36.03], [4.86, 2.71, 35.16], [3.37, 6.37, 34.3], [4.87, 4.13, 33.88], [3.39, 4.99, 33.02], [4.87, 5.88, 32.14], [3.37, 3.7, 31.7], [4.83, 2.64, 30.87], [3.27, 6.43, 29.98], [1.86, 8.86, 46.81], [0.37, 0.37, 45.85], [1.87, 1.45, 45.06], [0.37, 8.08, 44.54], [1.87, 7.19, 43.7], [0.38, 1.87, 42.85], [1.87, 8.6, 42.43], [0.37, 0.47, 41.57], [1.87, 1.3, 40.71], [0.38, 8.03, 40.3], [1.87, 7.19, 39.44], [0.37, 1.87, 38.57], [1.87, 8.6, 38.17], [0.37, 0.47, 37.3], [1.87, 1.3, 36.44], [0.38, 8.03, 36.03], [1.87, 7.19, 35.16], [0.37, 1.87, 34.29], [1.87, 8.59, 33.88], [0.37, 0.46, 33.05], [1.86, 1.35, 32.19], [0.37, 8.17, 31.7], [1.85, 7.08, 30.93], [0.36, 2.16, 29.95], [1.86, 4.37, 46.81], [0.37, 4.86, 45.85], [1.87, 5.94, 45.06], [0.37, 3.59, 44.54], [1.87, 2.71, 43.7], [0.38, 6.36, 42.85], [1.87, 4.11, 42.43], [0.37, 4.95, 41.57], [1.87, 5.79, 40.71], [0.38, 3.55, 40.3], [1.87, 2.71, 39.44], [0.37, 6.36, 38.57], [1.87, 4.11, 38.17], [0.37, 4.95, 37.3], [1.87, 5.79, 36.44], [0.38, 3.55, 36.03], [1.87, 2.71, 35.16], [0.38, 6.36, 34.32], [1.88, 4.1, 33.89], [0.38, 4.94, 33.09], [1.85, 5.83, 32.24], [0.38, 3.7, 31.71], [1.86, 2.65, 30.93], [0.38, 6.58, 29.97]], "relaxed_positions_A": [[2.18, 2.17, 6.95], [2.66, 6.21, 7.16], [0.35, 6.1, 7.75], [3.85, 3.18, 8.26], [7.03, 6.64, 7.32], [6.43, 2.48, 7.63], [6.71, 0.14, 9.03], [4.3, 0.09, 9.43], [0.14, 8.86, 9.39], [4.12, 6.69, 9.7], [0.5, 2.28, 9.45], [4.5, 4.39, 10.22], [0.29, 4.6, 9.91], [6.9, 4.44, 10.09], [6.64, 6.92, 11.74], [6.87, 2.02, 11.71], [4.47, 0.48, 11.84], [8.97, 8.52, 11.82], [2.14, 2.14, 11.94], [2.35, 6.84, 11.94], [2.24, 4.49, 13.59], [8.81, 4.65, 13.91], [4.65, 4.33, 13.91], [8.49, 2.24, 14.07], [4.97, 6.73, 14.07], [8.81, 8.81, 14.23], [4.65, 0.16, 14.23], [2.24, 0.0, 14.56], [2.14, 2.35, 16.21], [2.35, 6.62, 16.21], [0.0, 4.97, 16.32], [4.49, 4.0, 16.32], [6.62, 6.62, 16.42], [6.84, 2.35, 16.42], [6.73, 0.0, 18.08], [4.33, 0.16, 18.4], [0.16, 8.81, 18.4], [4.0, 6.73, 18.56], [0.48, 2.24, 18.56], [4.33, 4.33, 18.72], [0.16, 4.65, 18.72], [6.73, 4.49, 19.04], [6.62, 6.84, 20.7], [6.84, 2.14, 20.7], [4.49, 0.48, 20.8], [0.0, 8.49, 20.8], [2.14, 2.14, 20.91], [2.35, 6.84, 20.91], [2.24, 4.49, 22.56], [8.81, 4.65, 22.89], [4.65, 4.33, 22.89], [8.49, 2.24, 23.05], [4.97, 6.73, 23.05], [8.83, 8.82, 23.2], [4.64, 0.15, 23.2], [2.25, 0.04, 23.49], [2.2, 2.38, 25.09], [2.48, 6.67, 25.33], [8.91, 4.96, 25.26], [4.57, 3.89, 25.28], [6.52, 6.63, 25.54], [6.81, 2.27, 25.38], [7.01, 8.69, 27.94], [4.76, 8.67, 28.74], [0.28, 8.73, 27.29], [3.97, 6.79, 27.39], [0.3, 2.11, 27.27], [4.39, 4.31, 27.68], [0.17, 4.53, 27.61], [6.75, 4.55, 27.87], [7.83, 8.86, 46.77], [6.34, 0.38, 45.81], [7.84, 1.46, 45.01], [6.35, 8.09, 44.5], [7.84, 7.2, 43.66], [6.35, 1.87, 42.8], [7.84, 8.61, 42.39], [6.35, 0.47, 41.53], [7.85, 1.31, 40.66], [6.35, 8.04, 40.26], [7.84, 7.2, 39.39], [6.35, 1.88, 38.53], [7.84, 8.61, 38.12], [6.35, 0.47, 37.26], [7.85, 1.31, 36.39], [6.35, 8.04, 35.98], [7.84, 7.2, 35.12], [6.34, 1.87, 34.25], [7.84, 8.59, 33.84], [6.35, 0.45, 32.97], [7.83, 1.35, 32.16], [6.4, 8.17, 31.58], [7.88, 7.07, 30.91], [6.34, 2.19, 29.85], [7.83, 4.38, 46.77], [6.34, 4.86, 45.81], [7.84, 5.94, 45.01], [6.35, 3.6, 44.5], [7.84, 2.71, 43.66], [6.35, 6.36, 42.8], [7.84, 4.12, 42.39], [6.35, 4.96, 41.53], [7.85, 5.8, 40.66], [6.35, 3.55, 40.26], [7.84, 2.71, 39.39], [6.35, 6.36, 38.53], [7.84, 4.12, 38.12], [6.35, 4.96, 37.26], [7.85, 5.8, 36.39], [6.35, 3.55, 35.98], [7.84, 2.71, 35.12], [6.35, 6.37, 34.27], [7.84, 4.11, 33.86], [6.33, 4.99, 32.98], [7.87, 5.84, 32.22], [6.35, 3.69, 31.66], [7.81, 2.66, 30.91], [6.48, 6.41, 29.93], [4.84, 8.86, 46.77], [3.35, 0.38, 45.81], [4.85, 1.46, 45.01], [3.36, 8.09, 44.5], [4.85, 7.2, 43.66], [3.36, 1.87, 42.8], [4.85, 8.61, 42.39], [3.36, 0.47, 41.53], [4.86, 1.31, 40.66], [3.36, 8.04, 40.26], [4.85, 7.2, 39.39], [3.35, 1.88, 38.53], [4.85, 8.61, 38.12], [3.36, 0.47, 37.26], [4.86, 1.31, 36.39], [3.36, 8.04, 35.98], [4.85, 7.2, 35.12], [3.36, 1.86, 34.25], [4.86, 8.58, 33.8], [3.35, 0.45, 32.97], [4.85, 1.32, 32.1], [3.3, 8.18, 31.6], [4.88, 7.17, 30.65], [3.28, 2.13, 29.89], [4.84, 4.38, 46.77], [3.35, 4.86, 45.81], [4.85, 5.94, 45.01], [3.36, 3.6, 44.5], [4.85, 2.71, 43.66], [3.36, 6.36, 42.8], [4.85, 4.12, 42.39], [3.36, 4.96, 41.53], [4.86, 5.8, 40.66], [3.36, 3.55, 40.26], [4.85, 2.71, 39.39], [3.35, 6.36, 38.53], [4.85, 4.12, 38.12], [3.36, 4.96, 37.26], [4.86, 5.8, 36.39], [3.36, 3.55, 35.98], [4.85, 2.71, 35.12], [3.36, 6.37, 34.27], [4.85, 4.13, 33.83], [3.38, 5.0, 32.97], [4.87, 5.89, 32.11], [3.36, 3.7, 31.66], [4.8, 2.63, 30.83], [3.28, 6.42, 29.96], [1.85, 8.86, 46.77], [0.36, 0.38, 45.81], [1.86, 1.46, 45.01], [0.36, 8.09, 44.5], [1.86, 7.2, 43.66], [0.37, 1.87, 42.8], [1.86, 8.61, 42.39], [0.36, 0.47, 41.53], [1.87, 1.31, 40.66], [0.37, 8.04, 40.26], [1.86, 7.2, 39.39], [0.36, 1.88, 38.53], [1.86, 8.61, 38.12], [0.36, 0.47, 37.26], [1.87, 1.31, 36.39], [0.37, 8.04, 35.98], [1.86, 7.2, 35.12], [0.36, 1.87, 34.26], [1.86, 8.6, 33.85], [0.37, 0.46, 33.0], [1.85, 1.36, 32.16], [0.37, 8.18, 31.66], [1.86, 7.08, 30.89], [0.32, 2.14, 29.93], [1.85, 4.38, 46.77], [0.36, 4.86, 45.81], [1.86, 5.94, 45.01], [0.36, 3.6, 44.5], [1.86, 2.71, 43.66], [0.37, 6.36, 42.8], [1.86, 4.12, 42.39], [0.36, 4.96, 41.53], [1.87, 5.8, 40.66], [0.37, 3.55, 40.26], [1.86, 2.71, 39.39], [0.36, 6.36, 38.53], [1.86, 4.12, 38.12], [0.36, 4.96, 37.26], [1.87, 5.8, 36.39], [0.37, 3.55, 35.98], [1.86, 2.71, 35.12], [0.37, 6.35, 34.29], [1.88, 4.1, 33.85], [0.38, 4.94, 33.04], [1.85, 5.84, 32.21], [0.37, 3.7, 31.68], [1.83, 2.64, 30.89], [0.38, 6.56, 29.94]], "largest_force_eV_per_A": 0.165}, "notes_on_the_results": {"warnings": ["The joined cell has rearranged, moving an atom of S in Hg₃S₂Cl₂ by 1.5 Å, and another search could end elsewhere."]}, "run_times": ["structure search with the learned potential PET-MAD and D3 (214 atoms): 701 s on 16 vCPUs (Intel Xeon).", "r²SCAN+rVV10 potentials and edges of a bulk crystal in our DFT code, 2 runs (6 to 14 atoms): 4 to 8 s each on 16 vCPUs (AMD EPYC).", "HSE06 band edges of a bulk crystal in our DFT code, 2 runs (6 to 14 atoms): 5 to 32 s each on 16 vCPUs (AMD EPYC).", "r²SCAN+rVV10 relaxation of a slab in our DFT code, 5 runs (70 to 214 atoms): 53 to 2,090 s each on 16 vCPUs (AMD EPYC, Intel Xeon).", "r²SCAN+rVV10 single point of a slab in our DFT code, 2 runs (214 atoms): 467 to 472 s each on 60 vCPUs (Intel Xeon).", "r²SCAN+rVV10 single point of a slab in our DFT code, 3 runs (70 to 144 atoms): 101 to 206 s each on 16 vCPUs (Intel Xeon)."]}